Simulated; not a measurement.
{"formula": "Ca3Si4P6", "space_group": "P2_1/m", "property": "elastic stiffness", "method": {"name": "r²SCAN, from the stresses under small strains with the atoms relaxed, at 0 K", "program": "dft", "known_error": "In our tests of r²SCAN on semiconductors and insulators without moments, the bulk modulus was typically 6% from the measured one (167 crystals), and the shear modulus 4%, mostly too high (57)."}, "caution": "Some of these results are doubtful; see the notes after them.", "values": {"bulk_modulus_GPa": null, "shear_modulus_GPa": null, "young_modulus_GPa": null, "poisson_ratio": null, "elastically_stable": null, "elastic_constants_GPa": null, "density_g_per_cm3": 2.54}, "structure": {"cell": {"a": 7.275, "b": 7.096, "c": 10.765, "beta": 99.85}, "sites": [["Ca", "2e", 0.0034, 0.25, 0.0211], ["Ca", "2e", 0.4167, 0.25, 0.6632], ["Ca", "2e", 0.9098, 0.25, 0.6482], ["Si", "2e", 0.3216, 0.25, 0.3151], ["Si", "2e", 0.8358, 0.25, 0.3166], ["Si", "4f", 0.4758, 0.5767, 0.9038], ["P", "2e", 0.113, 0.25, 0.4446], ["P", "2e", 0.6076, 0.25, 0.4366], ["P", "4f", 0.1891, 0.0028, 0.8118], ["P", "4f", 0.2824, 0.5028, 0.1869]], "relaxed_in": "r²SCAN", "starting_structure": "a guess, made by putting other elements into another crystal's structure, and relaxing or resizing it with learned potentials"}, "ground_state": {"method": "r²SCAN", "program": "dft", "energy_above_hull_meV_per_atom": 59, "magnetic_order": "none"}, "notes_on_the_results": {"notes": ["A strain of about 1% moves atoms by up to 0.31 Å, too far for the stresses to be taken as linear in it, so there are no reliable elastic constants. The crystal is very soft along that motion, or unstable. Atoms of the site P2, counting that element's sites in the structure's order, move furthest, one of them roughly along b, under the strain ε₅ = +1.5%, ε₆ = −1.5% (x along a and y in the plane of a and b).", "A linear fit to the stresses all the same gives, in GPa, C₁₁ = 174, C₁₂ = 15.0, C₁₃ = 32.0, C₂₂ = 101, C₂₃ = 28.2, C₃₃ = 125, C₄₄ = −30.5, C₅₅ = 24.7, C₆₆ = 7.7, C₁₅ = −3.5, C₂₅ = 0.2, C₃₅ = −0.7, C₄₆ = 0.2 (atoms relaxed under strains of about 1%, x along a and y in the plane of a and b). By those the crystal would be mechanically unstable, but such a fit can't show that it is. These numbers may be far off, and don't count as results.", "The remaining notes are on the crystal's structure and ground state.", "At its size, the gap in r²SCAN is typically 20 to 40% too narrow, by our tests, and can be under half the real one."]}, "run_times": {"this_property": ["r²SCAN relaxation in a fixed cell for the elastic constants, 8 runs (26 atoms, 96 k-points): from 33 s (5 steps) to 2.0 min (11 steps) on 16 vCPUs (AMD EPYC), summing to 9.8 min."]}}